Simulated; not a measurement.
{"film": "amorphous In–Ga–Zn oxide (In:Ga:Zn = 4:2:3)", "defect": "one added F", "series": "Added F atoms in amorphous In–Ga–Zn oxide (In:Ga:Zn = 4:2:3), from site to site", "method": "Plane-wave PAW DFT in our DFT code, at the one k-point (¼, ¼, ¼) and at the film's own fixed lattice. r²SCAN found the structures, with the middle of a smooth cutoff at 330 eV in the searches and then at 540 eV. HSE06, DD-PBE0 and HISS are single points at those structures, at 510 eV. DD-PBE0 has 1/ε∞ = 0.267 of exact exchange, by the film's calculated ε∞, and HISS is a double range-separated hybrid. An even number of electrons was relaxed without spin, and then tested for a lower magnetic state in r²SCAN, but not in the hybrids. \"HSE06, relaxed\" is no single point, but has each structure converged again in HSE06. At each charge DFT relaxed starting structures about the site. Where a first round of those gave a form of the wanted sort, with an even number of electrons, a learned potential proposed more. The lowest form of that sort was taken, which needn't be the lowest in the cell. Where hops were searched, it then settled, step by step, into any lower minimum that it reaches with its charge kept, either over less than 0.2 eV or, if that minimum is no hop away, by a way no higher than its lowest hop. The film wasn't annealed about it. Only the ion F⁻ was searched, between the film's atoms or in the place of an O that it pushes out. The first starts lay within about 3.5 Å of the chosen O, and were followed wherever they relaxed to. A hop moves the defect by over 1.5 Å, or changes which anions are bonded to each other. It keeps its charge all the way, and in r²SCAN has a barrier back of at least 0.15 eV. Ways on which the charge leaves for a band weren't aimed at, and don't count. A move of under 2.5 Å counts only if the ion both loses a metal and gains one. Changing places with an O was hardly searched. A hop may only cross the void that it's in, and leaving that can take several times as much, so the lowest doesn't show how mobile it is. A hop's barrier is r²SCAN's highest saddle over the start, with no zero-point energy or correction for images. Where it has several, those within 0.1 eV of that one were tested too, and some lower ones, as where its prefactor is large. Its rate adds the waiting time over any of them that lengthens the wait by a quarter or more in some method. An untested one may still be the slowest. A rate is along that one way, and counts no time in any minimum but the start. A hop's end may fall further. A single hop may be undone, so these aren't the activation energies of diffusion. Climbing-image nudged elastic bands (NEBs) ran towards the likeliest neighbouring minima. A saddle was sought at each hump, and any that converged was relaxed down both sides, until saddles, or NEBs with no hump, joined the two ends, or a few rounds had run. The lowest hops found are given, with each sort of end in turn. Rates are from harmonic transition-state theory with quantum modes and no thermal expansion, times Skodje and Truhlar's tunnelling factor for a parabolic barrier. A prefactor is one saddle's rate divided by exp(−barrier/kT), so it includes the zero-point energy, which the barrier leaves out. Every method's rate has r²SCAN's prefactor, in which any other mode within 15 cm⁻¹ of zero counts as 15. The modes are the whole cell's, at the lower cutoff. Structures and charges are r²SCAN's. A way that was still unjoined after a few rounds of NEBs was dropped, unless those put it under every joined hop, in which case more were run. In, Ga and Zn count as bonded to O, F or N within 2.65, 2.35 and 2.5 Å, and to Cl within 0.35 more. Two anions are bonded within 2.1 Å, or 2.3 with Cl. A metal's count of O leaves out an added O₂. Its bond to O is broken or made if it passes that length by 0.15 Å on both sides.", "film's_making": "The film is modelled by 6 cubic, periodic and stoichiometric cells of 168 atoms, with no surface and no hydrogen of their own. A learned potential cooled each from a melt, at 10 K/ps from 1,900 to 700 K, at no pressure. 2 more of this film's cells were dropped for beginning to crystallise. r²SCAN relaxed the cells to zero pressure, though a cube keeps a shear stress of about 1 GPa, and aged them: it put a vacancy (neutral, and +2) or a proton at each O, or a hydride beside each metal atom, relaxed, undid that and relaxed again, and kept any form that was over 0.04 eV lower with no O–O or metal–metal bond. A wider search can still find lower ones. A sputtered or ALD film isn't made so, and its structure may differ.", "known_errors": "At 14 sites of seven such defects in two compositions, r²SCAN's search was repeated with about twice the starts and paths. Two, of F and Cl in an O's place, found lower starts and hadn't ended. Of the others' 14 lowest barriers, eight stayed within 0.05 eV, and six fell, by 3 to 23%, so a lower hop is often missed. Converged again in cells four times as large, in r²SCAN at the lower cutoff, 13 barriers moved by 0.06 eV (root mean square; 4% of their mean), and one of them by about 20%. Another, which moves 26 atoms, didn't converge there. At the same structures, 94 r²SCAN barriers, none of them O₂'s, differed in VASP by 0.05 eV (root mean square; 4% of their mean), and the oxide ion's by 9%. Against the RPA at the same structures, 131 barriers of F, Cl, N₂ and the oxide ion differed by 8% in r²SCAN, 4% in HSE06, 5% in DD-PBE0 and 14% in HISS (root mean squares, over their mean of 1.3 eV). These defects' prefactors weren't tested, and nor was the harmonic approximation.", "lab_check": "We know of no measured barrier or rate that is surely this defect's, so these values are unchecked.", "cell": {"atoms": "In32 Ga16 Zn24 O96", "side_Å": 12.96, "film's_density_g/cm³": 6.04}, "site": "cell 4, site 80, an O that was chosen at random, apart from its cell's others", "charges": [{"charge": "−1", "start": {"it_is": "a fluoride ion", "its_anions": [{"atom": "F", "its_metals_(and_how_many_O_each_has)": "Ga at 2.15 Å (4 O), In at 2.16 Å (4 O)", "Bader_charge_e": -0.81}]}, "search": "21 relaxations at neighbouring places, 23 NEBs and 27 saddles, some of which may be the same", "hops": [{"hop": "F moves to another place", "its_move_Å": 3.49, "its_metals": {"kept": "Ga", "lost": "In", "gained": "In"}, "saddles_on_the_way": 2, "film's_change": {"furthest_move": "F by 3.49 Å", "move_over_0.5_Å": "1 F and 1 O", "bonds_broken": "1 In–O and 1 Zn–O", "bonds_made": "1 In–O and 1 Zn–O"}, "saddle": {"its_unstable_mode_moves_most": "F", "its_anions": [{"atom": "F", "its_metals_(and_how_many_O_each_has)": "Ga at 1.85 Å (4 O)", "Bader_charge_e": -0.79}], "atoms_within_3.5_Å_of_the_moving_F_xyz": "F 0.00 0.00 0.00; Ga -0.47 -1.63 -0.72; O -2.24 -0.83 -0.73; O 1.53 -1.90 -0.59; O -1.48 2.08 0.39; O 2.03 1.29 -1.40; Ga 2.43 -0.52 -1.44; In -2.76 0.48 0.82; In -0.95 2.35 -1.53; O -0.67 -3.29 0.22; O -0.32 -2.44 -2.37; Ga 2.49 2.44 -0.05", "imaginary_wavenumber_cm⁻¹": 115}, "end": {"it_is": "a fluoride ion", "its_anions": [{"atom": "F", "its_metals_(and_how_many_O_each_has)": "Ga at 1.98 Å (4 O), In at 2.25 Å (5 O)", "Bader_charge_e": -0.8}]}, "end_over_the_start_eV": {"r²SCAN": 0.82, "HSE06": 0.86, "DD-PBE0": 0.88, "HISS": 1.0, "HSE06, relaxed": 0.85}, "barrier_eV": {"r²SCAN": 1.48, "HSE06": 1.51, "DD-PBE0": 1.52, "HISS": 1.62, "HSE06, relaxed": 1.5}, "barrier's_range_across_methods": {"eV": 0.14, "percent_of_their_mean": 9}, "repeats": [{"method": "Exact exchange with RPA correlation in our DFT code, on r²SCAN's orbitals, with a screening cutoff of 200 eV and at the same k-point and structures. The program warns of so coarse a mesh, but in one InGaZnO₄ cell a 2×2×2 one moved a level and two barriers of vacancies or H by under 0.01 eV (about 1% of a barrier).", "barrier_eV": 1.56}], "zero-point_change_eV": -0.02, "rates": {"100 °C": {"prefactor_THz": 17.0, "log10_of_the_rate_per_second": {"r²SCAN": -6.8, "HSE06": -7.1, "DD-PBE0": -7.3, "HISS": -8.7, "HSE06, relaxed": -7.0}, "range_in_decades": 1.9}, "250 °C": {"prefactor_THz": 17.0, "log10_of_the_rate_per_second": {"r²SCAN": -1.1, "HSE06": -1.3, "DD-PBE0": -1.4, "HISS": -2.4, "HSE06, relaxed": -1.2}, "range_in_decades": 1.3}, "400 °C": {"prefactor_THz": 17.0, "log10_of_the_rate_per_second": {"r²SCAN": 2.1, "HSE06": 1.9, "DD-PBE0": 1.8, "HISS": 1.1, "HSE06, relaxed": 2.0}, "range_in_decades": 1.0}}}, {"hop": "F moves to another place", "its_move_Å": 3.01, "its_metals": {"kept": "Ga", "lost": "In", "gained": "In2"}, "saddles_on_the_way": 5, "film's_change": {"furthest_move": "F by 3.01 Å", "move_over_0.5_Å": "1 F, 5 O, 2 Zn and 1 Ga", "bonds_broken": "4 In–O, 1 Ga–O and 2 Zn–O", "bonds_made": "1 In–O, 2 Ga–O and 4 Zn–O"}, "saddle": {"its_unstable_mode_moves_most": "F", "its_anions": [{"atom": "F", "its_metals_(and_how_many_O_each_has)": "Ga at 1.95 Å (4 O), Ga at 2.11 Å (4 O), In at 2.39 Å (5 O)", "Bader_charge_e": -0.82}], "atoms_within_3.5_Å_of_the_moving_F_xyz": "F 0.00 0.00 0.00; Ga -1.21 -0.03 1.53; Ga 1.55 1.17 0.82; In 1.66 -1.06 -1.35; O 1.90 1.01 -1.05; O 0.46 0.51 2.31; O -2.36 -0.62 0.13; O -0.19 -0.57 -2.57; Zn 0.36 1.36 -2.37; Zn -1.92 -1.16 -1.65; O 1.01 -2.74 -0.21; O -1.06 -1.73 2.34; O 1.21 3.01 0.86; In -1.21 -3.07 0.77; O -2.63 1.12 1.90", "imaginary_wavenumber_cm⁻¹": 118}, "end": {"it_is": "a fluoride ion", "its_anions": [{"atom": "F", "its_metals_(and_how_many_O_each_has)": "Ga at 2.07 Å (4 O), In at 2.18 Å (5 O), In at 2.37 Å (5 O)", "Bader_charge_e": -0.83}]}, "end_over_the_start_eV": {"r²SCAN": 1.63, "HSE06": 1.67, "DD-PBE0": 1.69, "HISS": 1.85, "HSE06, relaxed": 1.66}, "barrier_eV": {"r²SCAN": 2.05, "HSE06": 2.07, "DD-PBE0": 2.1, "HISS": 2.33, "HSE06, relaxed": 2.06}, "barrier's_range_across_methods": {"eV": 0.29, "percent_of_their_mean": 13}, "zero-point_change_eV": -0.03, "rates": {"100 °C": {"prefactor_THz": 11.0, "log10_of_the_rate_per_second": {"r²SCAN": -14.6, "HSE06": -14.9, "DD-PBE0": -15.3, "HISS": -18.4, "HSE06, relaxed": -14.8}, "range_in_decades": 3.9}, "250 °C": {"prefactor_THz": 9.7, "log10_of_the_rate_per_second": {"r²SCAN": -6.7, "HSE06": -7.0, "DD-PBE0": -7.2, "HISS": -9.5, "HSE06, relaxed": -6.9}, "range_in_decades": 2.8}, "400 °C": {"prefactor_THz": 9.2, "log10_of_the_rate_per_second": {"r²SCAN": -2.4, "HSE06": -2.6, "DD-PBE0": -2.8, "HISS": -4.5, "HSE06, relaxed": -2.5}, "range_in_decades": 2.1}}}], "barriers_of_the_other_hops_that_were_found,_in_r²SCAN_at_the_lower_cutoff_eV": [2.25, 2.38, 2.46]}], "note_on_the_runs": "A run of rough relaxations has up to four, with the time of all and the steps of the longest.", "run_times": ["rough r²SCAN relaxations of a search, in our DFT code, 6 runs (169 atoms): 164 to 1,016 s each on 4 vCPUs (AMD EPYC, Intel Xeon).", "rough r²SCAN bands, with their saddles and descents, in our DFT code, 23 runs (169 atoms): 338 to 6,845 s each on 4 vCPUs (AMD EPYC, Intel Xeon).", "r²SCAN saddle search and single point, in our DFT code, 2 runs (169 atoms): 422 to 423 s each on 8 vCPUs (Intel Xeon).", "single points in HSE06, DD-PBE0, HISS, with the search for lower states, in our DFT code, 4 runs (169 atoms): 42 to 55 s each on one H100.", "HSE06 saddle search and single point, in our DFT code, 2 runs (169 atoms): 30 to 37 s each on one H100.", "r²SCAN relaxation and single point, in our DFT code, 2 runs (169 atoms): 581 to 753 s each on 8 vCPUs (Intel Xeon).", "HSE06 relaxation and single point, in our DFT code, 2 runs (169 atoms): 24 to 33 s each on one H100.", "the whole cell's rough r²SCAN force constants, by finite differences, in our DFT code, 2 runs (169 atoms): 14,383 to 24,952 s each on 4 vCPUs (AMD EPYC, Intel Xeon).", "the whole cell's rough r²SCAN force constants, by finite differences, in our DFT code (169 atoms): 200 s on one H100.", "single point with r²SCAN, then the RPA, in our DFT code, 2 runs (169 atoms): 97 to 99 s each on one H100."]}